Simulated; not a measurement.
{"material": "R3m ZrCl₂(0001) on P4₂/mnm GeO₂(100)", "family": "junctions of semiconductors and insulators", "design": {"substrate": "GeO2", "film": "ZrCl2", "fit": 1}, "method": "One abrupt interface between two stoichiometric slabs in vacuum, at 0 K, with the film strained to the substrate. Indices are on the axes of each space group's standard setting. Each crystal was relaxed beforehand in r²SCAN+rVV10 in VASP. The learned potential PET-MAD ranked its faces and endings, and with D3 chose the arrangement, and but for magnetic metals and some other magnets set the film's thinning and inner displacements and each slab's far face, which DFT holds as they are. r²SCAN+rVV10 in our DFT code (PAW, 480 eV, dipole correction) relaxed up to 6 Å on each side of the interface, and the same atoms of each slab alone, for up to three pairs of endings. The values are those of the pair with the highest work of separation less the cost of its two cuts, which is the potential's less what the bare slabs gain in DFT. Band edges are those of the unstrained bulk crystals in HSE06, plus any spin–orbit shift from r²SCAN in VASP, lined up by the atoms' potentials in each slab's middle, and followed to the interface along any field there.", "check_against_measurements": {"summary": "The valence offsets were compared with published measurements on 103 pairs, whatever face was measured, and the conduction offsets on 40, many of them derived from measured gaps. They were 0.91 and 0.93 eV off (root mean square). Half of the valence offsets were within 0.38 eV, but 19 missed by over 1 eV, and the worst by 3.9 eV. Sorted afterwards, those with a face that is said to be made neutral by a partly filled plane, or with a warning of a field, did no better than predicting no change, and those with a gap of over 6 eV were about 1.2 eV off. The work and the dipole are unchecked. About a fifth of the library was added after this comparison: most of its magnets, ordered alloys and semimetals, every crystal of over 24 atoms, and those with Pr, Nd or a noble gas.", "properties": {"valence offset": {"bar": "missed, with a mean error in a change of 0.92 eV, against a bar of 0.35 and 1.76 for predicting no change", "least_change_taken_as_resolved": "0.95 eV"}, "conduction offset": {"bar": "missed, with a mean error in a change of 0.70 eV, against a bar of 0.35 and 1.42 for predicting no change", "least_change_taken_as_resolved": "0.95 eV"}}}, "known_limit": "Our DFT code often warns that a k-mesh, which is shifted off Γ, lacks the crystal's symmetry. For 107 bulk crystals with that warning, the HSE06 gaps were within 0.1 eV of VASP's. Its effect on the slabs is untested.", "warnings": ["Nothing tests how far the two crystals would react in time, or whether this interface could be grown. Other faces, endings or oxygen contents can give very different values."], "caution": "Some of these results are doubtful; see the notes after them.", "substrate": {"formula": "GeO2", "space_group": "P4_2/mnm", "lattice_lengths_A": [4.4, 4.4, 2.875], "face": "(100)", "cells_in_the_ending": 1, "outer_planes_before_relaxing": "O, Ge at 0.9 Å, O at 1.7 Å, O at 2.2 Å", "on_the_relaxed_bare_face": "each element's outermost atom lies at a depth of 0.0 Å for O and 1.0 Å for Ge", "hse06_gap_eV": 3.75, "r2scan_rvv10_gap_without_spin_orbit_coupling_eV": 2.51, "spin_orbit_coupling_included": true, "bare_ionisation_energy_eV": 9.57, "bare_electron_affinity_eV": 5.82}, "film": {"formula": "ZrCl2", "space_group": "R3m", "lattice_lengths_A": [3.389, 3.389, 19.423], "face": "(0001)", "cells_in_the_ending": 1, "outer_planes_before_relaxing": "Cl, Zr at 1.7 Å", "on_the_relaxed_bare_face": "each element's outermost atom lies at a depth of 0.0 Å for Cl and 1.7 Å for Zr", "note": "The lattice lengths are the unstrained crystal's, and the bare levels the strained film's.", "hse06_gap_eV": 1.37, "r2scan_rvv10_gap_without_spin_orbit_coupling_eV": 1.02, "spin_orbit_coupling_included": true, "bare_ionisation_energy_eV": 4.38, "bare_electron_affinity_eV": 3.02}, "fit": "5 cells of ZrCl₂(0001) on 4 of GeO₂(100), with [10-10] along [001], in 50.6 Å² and 156 atoms; the film is strained by +3.9% and −2.0% in the plane and −0.2% along its normal", "values": {"valence_offset_eV": 3.85, "conduction_offset_eV": 1.47, "work_of_separation_J_per_m2": 0.29, "shortest_distance_across_A": 3.1, "interface_dipole_eV": -1.33, "alignment": "a broken gap (type III), with the lower conduction edge in GeO₂ and the higher valence edge in ZrCl₂"}, "standard_errors": {"valence_offset_eV": 0.2, "conduction_offset_eV": 0.2, "interface_dipole_eV": 0.2}, "definitions": {"valence_offset_eV": "The film's valence edge less the substrate's.", "conduction_offset_eV": "The film's conduction edge less the substrate's.", "work_of_separation_J_per_m2": "The energy to part the interface into two relaxed slabs, with the film still strained.", "shortest_distance_across_A": "The shortest distance between an atom of the substrate and one of the film.", "interface_dipole_eV": "How far joining raises the film's levels against the substrate's, from where a common vacuum level puts them.", "standard_errors": "Rough allowances for tied endings, a field in a slab, charge in r²SCAN's bands or a semimetal's gap on the k-mesh. They aren't statistical, and leave out the method's own error."}, "search": ["the learned potential PET-MAD, with D3's dispersion, relaxed 32 placings, and has a work of separation of 0.38 J/m² for this one", "GeO₂ ends, before relaxing and in one cell of its face, in O, Ge at 0.9 Å, O at 1.7 Å, O at 2.2 Å", "ZrCl₂ ends, before relaxing and in one cell of its face, in Cl, Zr at 1.7 Å"], "other_endings": [], "bonding": "shortest distance across 3.10 Å (Cl–O, the film's atom first); contacts within 1.17 times their covalent radii and 0.7 Å of both atoms' shortest: none", "structure": {"cell_A": [[-5.751, 0.0, 0.0], [-2.875, -8.799, 0.0], [0.0, 0.0, 56.0]], "symbols": "O Ge O O Ge O O Ge O O Ge O O Ge O O Ge O O Ge O O Ge O O Ge O O Ge O O Ge O O Ge O O Ge O O Ge O O Ge O O Ge O O Ge O O Ge O O Ge O O Ge O O Ge O O Ge O O Ge O O Ge O O Ge O O Ge O O Ge O O Ge O O Ge O O Ge O O Ge O O Ge O Cl Zr Cl Cl Zr Cl Cl Zr Cl Cl Zr Cl Cl Zr Cl Cl Zr Cl Cl Zr Cl Cl Zr Cl Cl Zr Cl Cl Zr Cl Cl Zr Cl Cl Zr Cl Cl Zr Cl Cl Zr Cl Cl Zr Cl Cl Zr Cl Cl Zr Cl Cl Zr Cl Cl Zr Cl Cl Zr Cl", "substrate_atoms": 96, "positions_from_the_learned_potential_A": [[-5.75, -2.8, 6.59], [-4.31, -2.27, 7.56], [-5.75, -1.2, 8.33], [-4.31, -3.48, 8.95], [-5.75, -4.4, 9.76], [-4.31, -0.85, 10.61], [-5.75, -3.05, 11.11], [-4.31, -2.2, 11.97], [-5.75, -1.34, 12.82], [-4.31, -3.54, 13.31], [-5.75, -4.4, 14.16], [-4.31, -0.86, 15.02], [-5.75, -3.06, 15.51], [-4.31, -2.2, 16.36], [-5.75, -1.34, 17.22], [-4.31, -3.54, 17.71], [-5.75, -4.4, 18.56], [-4.31, -0.85, 19.44], [-5.75, -3.05, 19.94], [-4.31, -2.19, 20.76], [-5.75, -1.29, 21.61], [-4.31, -3.4, 22.2], [-5.75, -4.47, 22.96], [-4.31, -0.57, 23.97], [-2.88, -2.8, 6.59], [-1.44, -2.27, 7.56], [-2.88, -1.2, 8.33], [-1.44, -3.48, 8.95], [-2.88, -4.4, 9.76], [-1.44, -0.85, 10.61], [-2.88, -3.05, 11.11], [-1.44, -2.2, 11.97], [-2.88, -1.34, 12.82], [-1.44, -3.54, 13.31], [-2.88, -4.4, 14.16], [-1.44, -0.86, 15.02], [-2.88, -3.06, 15.51], [-1.44, -2.2, 16.36], [-2.88, -1.34, 17.22], [-1.44, -3.54, 17.71], [-2.88, -4.4, 18.56], [-1.44, -0.85, 19.44], [-2.88, -3.06, 19.94], [-1.44, -2.19, 20.76], [-2.87, -1.29, 21.61], [-1.44, -3.4, 22.2], [-2.87, -4.47, 22.96], [-1.43, -0.57, 23.97], [-5.75, -7.2, 6.59], [-4.31, -6.67, 7.56], [-5.75, -5.6, 8.33], [-4.31, -7.88, 8.95], [-5.75, -8.8, 9.76], [-4.31, -5.25, 10.61], [-5.75, -7.45, 11.11], [-4.31, -6.6, 11.97], [-5.75, -5.74, 12.82], [-4.31, -7.94, 13.31], [-2.88, 0.0, 14.16], [-4.31, -5.26, 15.02], [-5.75, -7.46, 15.51], [-4.31, -6.6, 16.36], [-5.75, -5.74, 17.22], [-4.31, -7.94, 17.71], [-2.88, 0.0, 18.56], [-4.31, -5.25, 19.44], [-5.75, -7.45, 19.94], [-4.31, -6.59, 20.76], [-5.75, -5.68, 21.61], [-4.31, -7.8, 22.2], [-2.87, -0.07, 22.96], [-4.31, -4.97, 23.97], [-2.88, -7.2, 6.59], [-7.19, -6.67, 7.56], [-2.88, -5.6, 8.33], [-7.19, -7.88, 8.95], [-2.88, -8.8, 9.76], [-7.19, -5.25, 10.61], [-2.88, -7.45, 11.11], [-7.19, -6.6, 11.97], [-2.88, -5.74, 12.82], [-7.19, -7.94, 13.31], [0.0, 0.0, 14.16], [-7.19, -5.26, 15.02], [-2.88, -7.46, 15.51], [-7.19, -6.6, 16.36], [-2.88, -5.74, 17.22], [-7.19, -7.94, 17.71], [0.0, 0.0, 18.56], [-7.19, -5.25, 19.44], [-2.88, -7.45, 19.94], [-7.19, -6.59, 20.76], [-2.87, -5.69, 21.61], [-7.19, -7.79, 22.2], [-5.75, -0.07, 22.95], [-7.18, -4.97, 23.97], [-2.81, -0.77, 49.41], [-4.76, -0.77, 47.7], [-2.82, -0.77, 46.0], [-4.77, -0.76, 42.97], [-6.71, -7.8, 41.27], [-4.77, -7.8, 39.56], [-6.69, -7.8, 36.51], [-2.88, -0.76, 34.81], [-6.69, -7.8, 33.1], [-2.89, -0.76, 30.07], [-4.83, -0.76, 28.36], [-2.89, -0.77, 26.69], [-5.69, -2.53, 49.41], [-1.88, -2.53, 47.7], [-5.69, -2.53, 46.0], [-1.9, -2.52, 42.97], [-0.96, -0.76, 41.27], [-4.77, -0.76, 39.56], [-0.94, -0.76, 36.51], [-5.76, -2.52, 34.81], [-0.94, -0.76, 33.1], [-5.76, -2.52, 30.07], [-1.95, -2.52, 28.37], [-5.76, -2.52, 26.66], [-5.69, -6.05, 49.41], [-7.63, -6.05, 47.7], [-5.69, -6.05, 46.0], [-7.65, -6.04, 42.97], [-6.71, -4.28, 41.27], [-4.77, -4.28, 39.56], [-6.69, -4.28, 36.51], [-5.76, -6.04, 34.81], [-6.69, -4.28, 33.1], [-5.76, -6.04, 30.07], [-7.7, -6.04, 28.36], [-5.76, -6.05, 26.67], [-2.81, -4.29, 49.41], [-4.76, -4.29, 47.7], [-2.82, -4.29, 46.0], [-4.77, -4.28, 42.97], [-3.84, -2.52, 41.27], [-1.9, -2.52, 39.56], [-3.82, -2.52, 36.51], [-2.88, -4.28, 34.81], [-3.81, -2.52, 33.1], [-2.89, -4.28, 30.07], [-4.83, -4.28, 28.36], [-2.89, -4.28, 26.69], [-2.81, -7.81, 49.41], [-4.76, -7.81, 47.7], [-2.82, -7.8, 46.0], [-4.77, -7.8, 42.97], [-3.84, -6.04, 41.27], [-7.65, -6.04, 39.56], [-3.82, -6.04, 36.51], [-2.88, -7.8, 34.81], [-3.81, -6.04, 33.1], [-2.89, -7.8, 30.07], [-4.83, -7.8, 28.36], [-2.89, -7.8, 26.66]], "relaxed_positions_A": [[-5.75, -2.8, 6.59], [-4.31, -2.27, 7.56], [-5.75, -1.2, 8.33], [-4.31, -3.48, 8.95], [-5.75, -4.4, 9.76], [-4.31, -0.85, 10.61], [-5.75, -3.05, 11.11], [-4.31, -2.2, 11.97], [-5.75, -1.34, 12.82], [-4.31, -3.54, 13.31], [-5.75, -4.4, 14.16], [-4.31, -0.86, 15.02], [-5.75, -3.06, 15.51], [-4.31, -2.2, 16.36], [-5.75, -1.34, 17.22], [-4.31, -3.54, 17.71], [-5.75, -4.4, 18.56], [-4.31, -0.86, 19.42], [-5.75, -3.06, 19.93], [-4.31, -2.2, 20.76], [-5.75, -1.28, 21.59], [-4.31, -3.4, 22.2], [-5.75, -4.47, 22.96], [-4.32, -0.6, 23.94], [-2.88, -2.8, 6.59], [-1.44, -2.27, 7.56], [-2.88, -1.2, 8.33], [-1.44, -3.48, 8.95], [-2.88, -4.4, 9.76], [-1.44, -0.85, 10.61], [-2.88, -3.05, 11.11], [-1.44, -2.2, 11.97], [-2.88, -1.34, 12.82], [-1.44, -3.54, 13.31], [-2.88, -4.4, 14.16], [-1.44, -0.86, 15.02], [-2.88, -3.06, 15.51], [-1.44, -2.2, 16.36], [-2.88, -1.34, 17.22], [-1.44, -3.54, 17.71], [-2.88, -4.4, 18.56], [-1.44, -0.86, 19.42], [-2.88, -3.06, 19.93], [-1.44, -2.2, 20.77], [-2.88, -1.28, 21.59], [-1.44, -3.4, 22.2], [-2.88, -4.47, 22.96], [-1.44, -0.6, 23.94], [-5.75, -7.2, 6.59], [-4.31, -6.67, 7.56], [-5.75, -5.6, 8.33], [-4.31, -7.88, 8.95], [-5.75, -8.8, 9.76], [-4.31, -5.25, 10.61], [-5.75, -7.45, 11.11], [-4.31, -6.6, 11.97], [-5.75, -5.74, 12.82], [-4.31, -7.94, 13.31], [-2.88, 0.0, 14.16], [-4.31, -5.26, 15.02], [-5.75, -7.46, 15.51], [-4.31, -6.6, 16.36], [-5.75, -5.74, 17.22], [-4.31, -7.94, 17.71], [-2.88, 0.0, 18.56], [-4.31, -5.26, 19.42], [-5.75, -7.46, 19.92], [-4.31, -6.6, 20.77], [-5.75, -5.68, 21.59], [-4.31, -7.8, 22.2], [-2.88, -0.08, 22.96], [-4.32, -5.01, 23.94], [-2.88, -7.2, 6.59], [-7.19, -6.67, 7.56], [-2.88, -5.6, 8.33], [-7.19, -7.88, 8.95], [-2.88, -8.8, 9.76], [-7.19, -5.25, 10.61], [-2.88, -7.45, 11.11], [-7.19, -6.6, 11.97], [-2.88, -5.74, 12.82], [-7.19, -7.94, 13.31], [0.0, 0.0, 14.16], [-7.19, -5.26, 15.02], [-2.88, -7.46, 15.51], [-7.19, -6.6, 16.36], [-2.88, -5.74, 17.22], [-7.19, -7.94, 17.71], [0.0, 0.0, 18.56], [-7.19, -5.26, 19.42], [-2.88, -7.46, 19.93], [-7.19, -6.6, 20.76], [-2.88, -5.68, 21.59], [-7.19, -7.8, 22.2], [-5.75, -0.07, 22.96], [-7.19, -5.0, 23.94], [-2.76, -0.77, 49.39], [-4.7, -0.77, 47.68], [-2.76, -0.77, 45.98], [-4.72, -0.76, 42.95], [-6.66, -7.8, 41.25], [-4.72, -7.8, 39.54], [-6.64, -7.8, 36.49], [-2.83, -0.76, 34.79], [-6.63, -7.8, 33.08], [-2.89, -0.76, 30.06], [-4.83, -0.76, 28.35], [-2.89, -0.77, 26.69], [-5.64, -2.53, 49.39], [-1.83, -2.53, 47.68], [-5.64, -2.53, 45.98], [-1.84, -2.52, 42.95], [-0.91, -0.76, 41.25], [-4.72, -0.76, 39.54], [-0.89, -0.76, 36.49], [-5.7, -2.52, 34.79], [-0.88, -0.76, 33.08], [-5.76, -2.52, 30.06], [-1.95, -2.52, 28.36], [-5.77, -2.52, 26.65], [-5.64, -6.05, 49.39], [-7.58, -6.05, 47.68], [-5.64, -6.05, 45.98], [-7.59, -6.04, 42.95], [-6.66, -4.28, 41.25], [-4.72, -4.28, 39.54], [-6.64, -4.28, 36.49], [-5.7, -6.04, 34.79], [-6.63, -4.28, 33.08], [-5.76, -6.04, 30.06], [-7.7, -6.04, 28.36], [-5.76, -6.05, 26.67], [-2.76, -4.29, 49.39], [-4.7, -4.29, 47.68], [-2.76, -4.29, 45.98], [-4.72, -4.28, 42.95], [-3.78, -2.52, 41.25], [-1.84, -2.52, 39.54], [-3.76, -2.52, 36.49], [-2.83, -4.28, 34.79], [-3.76, -2.52, 33.08], [-2.89, -4.28, 30.06], [-4.83, -4.28, 28.35], [-2.89, -4.27, 26.68], [-2.76, -7.81, 49.39], [-4.7, -7.81, 47.68], [-2.76, -7.81, 45.98], [-4.72, -7.8, 42.95], [-3.78, -6.04, 41.25], [-7.59, -6.04, 39.54], [-3.76, -6.04, 36.49], [-2.83, -7.8, 34.79], [-3.76, -6.04, 33.08], [-2.89, -7.8, 30.06], [-4.83, -7.8, 28.36], [-2.89, -7.8, 26.65]], "largest_force_eV_per_A": 0.034}, "notes_on_the_results": {"warnings": ["The slab of GeO₂ carries a field, by which its levels are put 0.15 eV lower at the interface than in its middle. The values are less sure for that.", "In r²SCAN's narrower gaps the two crystals' bands overlap, so charge that passes between them may make the offsets too small."]}, "run_times": ["structure search with the learned potential PET-MAD and D3 (156 atoms): 659 s on 16 vCPUs (AMD EPYC).", "r²SCAN+rVV10 potentials and edges of a bulk crystal in our DFT code, 2 runs (3 to 6 atoms): 4 to 5 s each on 16 vCPUs (AMD EPYC).", "HSE06 band edges of a bulk crystal in our DFT code, 2 runs (3 to 6 atoms): 5 to 15 s each on 16 vCPUs (AMD EPYC, Intel Xeon).", "r²SCAN+rVV10 relaxation of a slab in our DFT code, 3 runs (60 to 156 atoms): 38 to 386 s each on 16 vCPUs (AMD EPYC).", "r²SCAN+rVV10 single point of a slab in our DFT code, 3 runs (60 to 156 atoms): 43 to 319 s each on 16 vCPUs (AMD EPYC, Intel Xeon)."]}